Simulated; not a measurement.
{"formula": "Ta5Mo4", "space_group": "P-3m1", "property": "Bader charges", "method": {"name": "r²SCAN, with Bader's analysis of the density", "program": "our DFT code", "known_error": "In our tests on over 100 crystals, our DFT code's and VASP's mean charges of an element differed by 0.01 e in the median, and by about 0.3 e at most, in perchlorates, where our DFT code's match a calculation with all the electrons."}, "notes": ["Sites are numbered by element in the order of the structure's list, and are given only where an element's atoms differ by 0.05 e or more.", "A Bader charge is not an oxidation state: in a salt it's usually smaller, and in an alloy it also counts how the atoms share the space.", "Our own script averages the atoms' charges, and gives any maximum of the density on a bond between two like atoms of a non-metal or metalloid to those atoms.", "Electrons between the atoms, as in an electride, count as an atom's unless the density has a maximum there.", "The values leave out spin–orbit coupling."], "caution": "The crystal's structure or ground state is in some doubt; see the notes after the results.", "values": {"mean_charges_e": {"Ta": 0.45, "Mo": -0.57}, "charges_of_unlike_sites_e": {"Ta1": 0.57, "Ta2": 0.53, "Ta3": 0.32, "Mo1": -0.53, "Mo2": -0.6}, "mean_basin_volumes_Å3": {"Ta": 16.0, "Mo": 17.8}}, "structure": {"cell": {"a": 4.563, "c": 8.38}, "sites": [["Ta", "1a", 0, 0, 0], ["Ta", "2d", "1/3", "2/3", 0.2181], ["Ta", "2d", "1/3", "2/3", 0.5662], ["Mo", "2c", 0, 0, 0.3379], ["Mo", "2d", "1/3", "2/3", 0.889]], "relaxed_in": "r²SCAN", "starting_structure": "a guess, made by putting other elements into another crystal's structure, and relaxing or resizing it with learned potentials"}, "ground_state": {"method": "r²SCAN", "program": "our DFT code", "energy_above_hull_meV_per_atom": 1, "magnetic_order": "none"}, "notes_on_the_results": {"notes": ["The remaining notes are on the crystal's structure and ground state.", "Learned potentials relaxed some other structures of this formula and put them higher, and DFT didn't calculate them, so one may still be lower."]}, "run_times": {"this_property": ["Our DFT code, r²SCAN single point with Bader charges (9 atoms, 726 k-points): 35 s on 4 vCPUs (AMD EPYC)."]}}